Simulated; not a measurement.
{"reaction": "Hf(NH2)3F + NH3 → Hf(NH2)4 + HF", "what": "Protolysis in the gas: the NH2 of NH3 takes the place of F on Hf, and that leaves with its H.", "about": "One reaction of two uncharged molecules in the gas. The first is a precursor for atomic layer or chemical vapour deposition, a fragment of one or the product of its earlier exchanges, and the other a co-reactant, etchant, by-product or radical that it may meet. Such reactions run where doses overlap, and are only analogues of those on a surface. The reaction was listed by rule, so the same pair may react faster in another way, and its molecules may never have been made. Each is taken as a monomer, though some, such as BH3 and many of Al's, dimerise. Formulas show which atoms are joined, and no multiple bonds.", "method": {"program": "PySCF 2.15.1, in Gaussian basis sets with density fitting. Elements beyond Kr have scalar-relativistic core potentials, and lighter ones no relativity.", "search": "The learned potential OrbMol-v2 searched each molecule's shapes, conformers and spins. It sought the path from random guesses with the bonds half made, and by drawing the free molecules together, and followed each saddle down on both sides. Isomers of one complex are taken to interconvert freely.", "structures": "The lowest few forms of each molecule and the lowest path's saddles were relaxed in ωB97X-D3(BJ), in def2-TZVP with def2-SVP on C and H. So were that path's intermediates, and the reactants' complex and the deepest one where the potential binds them by over 34 kJ/mol, in one whole spin. That functional also gave the harmonic vibrations (by finite differences), the dipoles, the Mayer bond orders and the Hirshfeld charges, whose free atoms are spherical, spin-restricted Hartree–Fock ones.", "energies": "Single points on those structures in def2-TZVPD, with no counterpoise correction. ωB97M-V is the main method, and each molecule has the spin that is lowest in it. Open shells are unrestricted, and so is a singlet saddle, pair's complex or molecule with a partly filled d shell, where ωB97X-D3(BJ) finds that lower. Those states were tested for stability only in that functional, from which the others start. The d⁰ molecules of Cr, Ru and Os were tested too, unless a doubt says otherwise, but are taken as open shells only where all four functionals prefer that by 8 kJ/mol or more, since exact exchange favours it. Other singlet molecules are restricted and untested. r²SCAN has no exact exchange, and usually puts barriers too low. Spin–orbit coupling is left out, but for the levels of free O, OH and halogen atoms, which are from separate first-order PBE0 runs in our DFT code.", "CCSD(T)": "On restricted Hartree–Fock orbitals with a frozen core, in def2-TZVPP, plus MP2's change on going to def2-QZVPP. It isn't extrapolated to a complete basis. Transition metals' outer s and p shells, and the d shells of Ga to Br and In to I, are correlated in these valence bases with no counterpoise correction, which overbinds their saddles and complexes (by up to 26 kJ/mol, or 39%, in a few tests in MP2).", "thermal_terms": "Ideal gases at 1 bar, of rigid rotors with unscaled harmonic vibrations, each in one conformer. The entropy of modes under about 100 cm⁻¹ is damped by Grimme's formula. All the methods share these terms.", "rates": "Transition-state theory from the free reactants over each saddle, with Eckart's tunnelling. That is in series with their meeting, as hard spheres 5 Å across, and with the products' parting, by detailed balance with such a meeting (or for a single product, with its falling apart at kT/h). They're forward rates, in the limit of high pressure, with any complex in a steady state. An error of 10 kJ/mol changes one eightfold at 300 °C. The shared entropies' error can be tenfold too, and isn't in the spread."}, "known_errors": ["Against measurements on small molecules, ωB97M-V missed three of our five marks. Its reaction enthalpies are off by 7 kJ/mol on average (8%) in 27 cases with no transition metal, which passed, and by 20 (24%) in 14 with one, which missed. Its 16 rates of abstraction are off threefold on average, which passed. Its 12 other rates are off twentyfold, and their changes between like cases by 106%, which missed. The worst are its only two of transition metals: Ti(NMe2)4 with NH3 is ten million times too slow, for no known reason, and Fe(CO)4 with H2, which changes spin, 20,000 times too fast. Its 20 activation energies are off by 7 kJ/mol (42%), which missed. In that order CCSD(T), which lacks that Ti case, is off by 6%, 16%, elevenfold, eightfold and 21%. Four more cases have no calculated rate. Nearly all the rates are of silanes and germanes, and none is of Mo, W, Ru, Rh or Ir, nor of an exchange between centres, a silylation, an addition to an oxo or a transfer of O.", "In 47 random cases with a rate, most of them small, a separate search from other random starts gave one over ten times higher in 1 (2%), by 300,000 times, and over ten times lower in 2.", "DFT refines only the potential's lowest saddle for a stage, unless that fails. "], "molecules": {"Hf(NH2)3F": {"spin": "singlet", "reacting_bonds": ["Hf–F 1.94 Å, order 0.96"], "charges_e": ["Hf +0.84"], "dipole_D": 2.06, "symmetry_number": 3}, "NH3": {"spin": "singlet", "reacting_bonds": ["H–N 1.01 Å, order 1.00"], "dipole_D": 1.7, "symmetry_number": 3}, "Hf(NH2)4": {"spin": "singlet", "reacting_bonds": ["Hf–N 2.05 Å, order 1.09"], "charges_e": ["Hf +0.78"], "dipole_D": 0.0, "symmetry_number": 2}, "HF": {"spin": "singlet", "reacting_bonds": ["H–F 0.93 Å, order 0.97"], "dipole_D": 1.9, "symmetry_number": 1}}, "reaction_enthalpy_at_298_K_kJ_mol": {"ωB97M-V": 122.5, "PW6B95-D3(BJ)": 124.5, "PBE0-D3(BJ)": 120.9, "r²SCAN-D4": 128.3, "CCSD(T)": 117.4, "range": "10.9 kJ/mol, 9% of their mean size", "signs": "agree"}, "of_which_zero_point_kJ_mol": -7.7, "reaction_entropy_at_298_K_J_mol_K": -0.2, "ωB97M-V_reaction_free_energy_at_1_bar_kJ_mol": {"100 °C": 122.6, "200 °C": 122.5, "300 °C": 122.0, "400 °C": 121.5}, "paths": [{"whole_spin": "singlet", "tries": 76, "path": "The lowest found. A lower one may exist.", "stages": [{"no_barrier": "On the potential the free products can fall together into the reactants' complex with no barrier. ωB97X-D3(BJ) single points at 22 places on that approach, from +1 to -214 kJ/mol over those molecules in their lowest spins, show none over 4 kJ/mol, though one between two of them wouldn't show, and that functional and basis tend to bind more than ωB97M-V does."}], "lowest_complexes_found": [{"what": "the reactants' complex", "enthalpy_over_the_free_reactants_at_298_K_kJ_mol": {"ωB97M-V": -66.1, "PW6B95-D3(BJ)": -58.9, "PBE0-D3(BJ)": -59.6, "r²SCAN-D4": -62.9, "range": "7.2 kJ/mol, 12% of their mean size", "signs": "agree"}, "entropy_at_298_K_J_mol_K": -134.5, "parting": ["Hf–F 1.96 Å, order 0.91", "H–N 1.02 Å, order 0.98"], "forming": ["Hf–N 2.46 Å, order 0.27", "H–F 2.84 Å, order 0.00"], "charge_on_the_first_reactants_atoms_e": -0.25}]}], "rates": {"no_saddle": "The methods enter only by the reaction's free energy, so their agreement says nothing of the rate's error.", "°C": [100, 200, 300, 400], "log10_rate_constant_cm3_per_molecule_and_s": {"ωB97M-V": [-26.5, -22.8, -20.3, -18.6], "PW6B95-D3(BJ)": [-26.7, -23.0, -20.5, -18.7], "PBE0-D3(BJ)": [-26.2, -22.6, -20.2, -18.5], "r²SCAN-D4": [-27.3, -23.4, -20.8, -19.0], "CCSD(T)": [-25.7, -22.2, -19.9, -18.2], "range": [1.6, 1.2, 0.9, 0.8]}, "ωB97M-V_log10_chance_per_collision": [-17.2, -13.6, -11.2, -9.5], "ωB97M-V_limited_at_300_°C_by": "the products' parting, so this is only a ceiling, and the need to line up can make the real rate far lower"}, "run_times": ["search over shapes, conformers and spins, with the learned potential OrbMol-v2, 4 runs (2 to 13 atoms): 12 to 48 s each on 4 vCPUs (AMD EPYC, Intel Xeon).", "ωB97X-D3(BJ) relaxations and vibrations, and single points in four functionals, in PySCF, 2 runs (11 to 13 atoms): 359 to 875 s each on 8 vCPUs (AMD EPYC).", "ωB97X-D3(BJ) relaxations and vibrations, and single points in four functionals, in PySCF, 2 runs (2 to 4 atoms): 10 to 16 s each on 4 vCPUs (AMD EPYC).", "search for a reaction's path, with the learned potential OrbMol-v2 (15 atoms): 254 s on 16 vCPUs (Intel Xeon).", "ωB97X-D3(BJ) single points along a path, in PySCF (15 atoms): 204 s on 8 vCPUs (AMD EPYC).", "ωB97X-D3(BJ) relaxation of a complex, its vibrations, and single points in four functionals, in PySCF (15 atoms): 901 s on 8 vCPUs (AMD EPYC).", "CCSD(T) in a triple-zeta basis, and MP2 in that and a quadruple-zeta one, in PySCF, 2 runs (11 to 13 atoms): 437 to 837 s each on 16 vCPUs (AMD EPYC).", "CCSD(T) in a triple-zeta basis, and MP2 in that and a quadruple-zeta one, in PySCF, 2 runs (2 to 4 atoms): 4 to 8 s each on 4 vCPUs (AMD EPYC)."]}